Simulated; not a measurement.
{"material": "I4/m Ti₅Te₄(110) on Pnma SnS(100)", "family": "metals on semiconductors and insulators", "design": {"substrate": "SnS", "film": "Ti5Te4", "fit": 1}, "method": "One abrupt interface between two stoichiometric slabs in vacuum, at 0 K, with the film strained to the substrate. Indices are on the axes of each space group's standard setting. Each crystal was relaxed beforehand in r²SCAN+rVV10 in VASP. The learned potential PET-MAD ranked its faces and endings, and with D3 chose the arrangement, and but for magnetic metals and some other magnets set the film's thinning and inner displacements and each slab's far face, which DFT holds as they are. r²SCAN+rVV10 in our DFT code (PAW, 480 eV, dipole correction) relaxed up to 6 Å on each side of the interface, and the same atoms of each slab alone, for up to three pairs of endings. The values are those of the pair with the highest work of separation less the cost of its two cuts, which is the potential's less what the bare slabs gain in DFT. Band edges are those of the unstrained bulk crystals in HSE06, plus any spin–orbit shift, lined up by the atoms' potentials in each slab's middle, and followed to the interface along any field there. The spin–orbit shifts of SnS are from r²SCAN in VASP.", "check_against_measurements": {"summary": "The barriers were compared with published measurements on 249 pairs, whatever face was measured and with a pair's two barriers related by its measured gap, and were 0.45 eV off for electrons and 0.53 for holes (root mean square), with the largest misses on wide gaps. Their differences between two substrates under one metal beat predicting none, though for electrons only narrowly without the gaps of over 5 eV, but those between two metals on one substrate didn't: they were 0.44 eV off against 0.38, though 70% of those measured at 0.2 eV or more had the right sign. The works were compared with those of 62 pairs, mostly from liquid drops on ceramics or glass and then raised by 28% (the median by which the solid metals' calculated surface energies exceed their liquids' measured surface tensions), and were 0.76 J/m² too high on average, most of all on nitrides, SiC and diamond, and their differences were worse than predicting none (1.04 against 0.54 J/m²). The dipole is unchecked. Where two metals' barriers were calculated to differ by 0.65 eV or more, the measured difference was typically a third of that, so a ranking of metals is the calculation's, and may not hold in real contacts. The 25 electron barriers that were calculated at 0.6 eV or less, with 1.5 eV or more for holes, were 0.5 eV too low on average. About a fifth of the library was added after this comparison: most of its magnets, ordered alloys and semimetals, every crystal of over 24 atoms, and those with Pr, Nd or a noble gas. Eleven electron barriers with those metals, seven of them Cr's, were then 0.77 eV off, or 0.43 without Cr on BN, which was 2.2 eV too low. Three more were stopped unfinished.", "properties": {"electron barrier": {"bar": "missed, with an error in a change of substrate of 0.63 eV, against a bar of 0.40 and 1.31 for predicting no change", "least_change_taken_as_resolved": "0.65 eV"}, "hole barrier": {"bar": "missed, with an error in a change of substrate of 0.80 eV, against a bar of 0.40 and 1.71 for predicting no change", "least_change_taken_as_resolved": "0.8 eV"}}, "failed": {"a barrier's change between two metals on one substrate": "an error of 0.44 eV, against a bar of 0.40 and 0.38 for predicting no change", "work of separation": "an error in a change of 1.04 J/m², against a bar of 0.45 and 0.54 for predicting no change"}}, "known_limit": "Against measurements of liquid metals on crystals with a gap, this method's works of separation did worse than predicting no change. They are those of ideal, clean faces, and can be many times the measured ones, above all on diamond, SiC and nitrides.", "warnings": ["Nothing tests how far the two crystals would react in time, or whether this interface could be grown. Other faces, endings or oxygen contents can give very different values."], "caution": "Some of these results are doubtful; see the notes after them.", "substrate": {"formula": "SnS", "space_group": "Pnma", "lattice_lengths_A": [11.164, 3.962, 4.426], "face": "(100)", "cells_in_the_ending": 1, "outer_planes_before_relaxing": "Sn, S at 0.3 Å, S at 2.6 Å, Sn at 2.9 Å", "on_the_relaxed_bare_face": "each element's outermost atom lies at a depth of 0.0 Å for Sn and 0.4 Å for S", "hse06_gap_eV": 1.13, "r2scan_rvv10_gap_without_spin_orbit_coupling_eV": 1.05, "spin_orbit_coupling_included": true, "bare_ionisation_energy_eV": 4.7, "bare_electron_affinity_eV": 3.57}, "film": {"formula": "Ti5Te4", "space_group": "I4/m", "lattice_lengths_A": [10.152, 10.152, 3.738], "face": "(110)", "cells_in_the_ending": 1, "outer_planes_before_relaxing": "TiTe, Te at 0.8 Å, Ti at 2.0 Å, Ti at 2.4 Å", "on_the_relaxed_bare_face": "each element's outermost atom lies at a depth of 0.0 Å for Te and 0.5 Å for Ti", "note": "The lattice lengths are the unstrained crystal's, and the bare levels the strained film's.", "bare_work_function_eV": 3.78}, "fit": "4 cells of Ti₅Te₄(110) on 6 of SnS(100), with [1-13] along [001], in 105.2 Å² and 168 atoms; the film is strained by +0.9% and −2.9% in the plane and +0.8% along its normal", "values": {"electron_barrier_eV": 0.07, "hole_barrier_eV": 1.06, "work_of_separation_J_per_m2": 0.41, "shortest_distance_across_A": 2.62, "interface_dipole_eV": 0.15}, "standard_errors": {}, "definitions": {"electron_barrier_eV": "The substrate's conduction edge less the Fermi level.", "hole_barrier_eV": "The Fermi level less the substrate's valence edge.", "work_of_separation_J_per_m2": "The energy to part the interface into two relaxed slabs, with the film still strained.", "shortest_distance_across_A": "The shortest distance between an atom of the substrate and one of the film.", "interface_dipole_eV": "How far joining raises the film's levels against the substrate's, from where a common vacuum level puts them."}, "search": ["the learned potential PET-MAD, with D3's dispersion, relaxed 32 placings, and has a work of separation of 0.47 J/m² for this one", "SnS ends, before relaxing and in one cell of its face, in Sn, S at 0.3 Å, S at 2.6 Å, Sn at 2.9 Å", "Ti₅Te₄ ends, before relaxing and in one cell of its face, in TiTe, Te at 0.8 Å, Ti at 2.0 Å, Ti at 2.4 Å"], "other_endings": [], "bonding": "shortest distance across 2.62 Å (Ti–S, the film's atom first); contacts within 1.17 times their covalent radii and 0.7 Å of both atoms' shortest: Ti–S 1.0 per nm² at 2.62 Å, Te–Sn 1.0 per nm² at 3.21 Å, Ti–Sn 1.9 per nm² at 3.21–3.29 Å", "structure": {"cell_A": [[0.0, 8.852, 0.0], [-11.887, 0.0, 0.0], [0.0, 0.0, 48.0]], "symbols": "Sn S S Sn Sn S S Sn Sn S S Sn Sn S S Sn Sn S S Sn Sn S S Sn Sn S S Sn Sn S S Sn Sn S S Sn Sn S S Sn Sn S S Sn Sn S S Sn Sn S S Sn Sn S S Sn Sn S S Sn Sn S S Sn Sn S S Sn Sn S S Sn Sn S S Sn Sn S S Sn Sn S S Sn Sn S S Sn Sn S S Sn Sn S S Sn Te Ti Te Ti Ti Ti Te Ti Te Te Ti Te Ti Ti Ti Te Ti Te Te Ti Te Ti Ti Ti Te Ti Te Te Ti Te Ti Ti Ti Te Ti Te Te Ti Te Ti Ti Ti Te Ti Te Te Ti Te Ti Ti Ti Te Ti Te Te Ti Te Ti Ti Ti Te Ti Te Te Ti Te Ti Ti Ti Te Ti Te", "substrate_atoms": 96, "positions_from_the_learned_potential_A": [[-4.96, 3.97, 6.68], [-6.94, 2.23, 7.04], [-4.96, 4.43, 9.24], [-6.94, 1.74, 9.59], [-4.95, 2.77, 12.29], [-6.93, 0.07, 12.64], [-4.95, 2.28, 14.88], [-6.93, 0.56, 15.23], [-4.95, 3.87, 17.87], [-6.93, 2.14, 18.22], [-4.95, 4.36, 20.46], [-6.93, 1.66, 20.81], [-5.01, 2.76, 23.48], [-6.95, 0.04, 23.81], [-4.95, 2.25, 26.06], [-6.93, 0.5, 26.39], [-4.96, 8.39, 6.68], [-6.94, 6.66, 7.04], [-4.96, 0.01, 9.24], [-6.94, 6.16, 9.59], [-4.95, 7.2, 12.29], [-6.93, 4.5, 12.64], [-4.95, 6.71, 14.88], [-6.93, 4.98, 15.23], [-4.95, 8.3, 17.87], [-6.93, 6.57, 18.22], [-4.95, 8.78, 20.46], [-6.93, 6.08, 20.81], [-4.95, 7.14, 23.44], [-6.97, 4.51, 24.04], [-4.9, 6.72, 26.0], [-6.72, 4.88, 26.63], [-1.0, 3.97, 6.68], [-2.98, 2.23, 7.04], [-1.0, 4.43, 9.24], [-2.98, 1.74, 9.59], [-0.99, 2.77, 12.29], [-2.97, 0.07, 12.64], [-0.99, 2.28, 14.88], [-2.97, 0.56, 15.23], [-0.99, 3.87, 17.87], [-2.97, 2.14, 18.22], [-0.99, 4.36, 20.46], [-2.97, 1.66, 20.81], [-0.95, 2.77, 23.38], [-2.98, 0.04, 23.82], [-1.06, 2.26, 25.94], [-3.01, 0.47, 26.38], [-1.0, 8.39, 6.68], [-2.98, 6.66, 7.04], [-1.0, 0.01, 9.24], [-2.98, 6.16, 9.59], [-0.99, 7.2, 12.29], [-2.97, 4.5, 12.64], [-0.99, 6.71, 14.88], [-2.97, 4.98, 15.23], [-0.99, 8.3, 17.87], [-2.97, 6.57, 18.22], [-0.99, 8.78, 20.46], [-2.97, 6.08, 20.81], [-0.97, 7.14, 23.56], [-2.97, 4.47, 23.57], [-0.98, 6.72, 26.14], [-2.93, 4.92, 26.13], [-8.92, 3.97, 6.68], [-10.9, 2.23, 7.04], [-8.92, 4.43, 9.24], [-10.91, 1.74, 9.59], [-8.91, 2.77, 12.29], [-10.9, 0.07, 12.64], [-8.91, 2.28, 14.88], [-10.9, 0.56, 15.23], [-8.91, 3.87, 17.87], [-10.9, 2.14, 18.22], [-8.91, 4.36, 20.46], [-10.9, 1.66, 20.81], [-8.93, 2.78, 23.59], [-10.86, 0.01, 23.94], [-8.99, 2.25, 26.18], [-11.02, 0.58, 26.48], [-8.92, 8.39, 6.68], [-10.9, 6.66, 7.04], [-8.92, 0.01, 9.24], [-10.91, 6.16, 9.59], [-8.91, 7.2, 12.29], [-10.9, 4.5, 12.64], [-8.91, 6.71, 14.88], [-10.9, 4.98, 15.23], [-8.91, 8.3, 17.87], [-10.9, 6.57, 18.22], [-8.91, 8.78, 20.46], [-10.9, 6.08, 20.81], [-8.9, 7.28, 23.21], [-10.87, 4.54, 23.9], [-8.81, 6.42, 26.85], [-10.95, 4.81, 26.52], [-9.37, 5.53, 41.32], [-0.75, 1.55, 40.81], [-1.01, 4.25, 40.53], [-11.27, 6.1, 39.32], [-11.4, 0.12, 38.82], [-11.53, 2.98, 38.45], [-9.9, 4.86, 37.26], [-10.17, 7.53, 36.62], [-1.49, 3.61, 36.44], [-10.86, 6.64, 34.08], [-2.19, 2.72, 33.9], [-11.38, 3.18, 33.3], [-9.76, 5.06, 32.09], [-0.94, 1.25, 31.69], [-1.09, 4.13, 31.24], [-11.33, 6.01, 29.99], [-8.67, 6.48, 29.36], [-11.86, 2.52, 29.28], [-0.46, 7.74, 41.32], [-3.72, 3.77, 40.81], [-3.98, 6.46, 40.53], [-2.36, 8.32, 39.32], [-2.48, 2.34, 38.82], [-2.61, 5.2, 38.45], [-0.98, 7.08, 37.26], [-1.25, 0.89, 36.62], [-4.47, 5.83, 36.44], [-1.95, 8.85, 34.08], [-5.16, 4.93, 33.9], [-2.47, 5.39, 33.28], [-0.8, 7.25, 32.08], [-3.96, 3.49, 31.71], [-4.08, 6.35, 31.24], [-2.4, 8.19, 30.02], [-11.58, 8.68, 29.55], [-3.01, 4.7, 29.29], [-3.43, 1.11, 41.32], [-6.69, 5.98, 40.81], [-6.95, 8.67, 40.53], [-5.33, 1.68, 39.32], [-5.45, 4.55, 38.82], [-5.58, 7.41, 38.45], [-3.95, 0.44, 37.26], [-4.23, 3.1, 36.62], [-7.44, 8.04, 36.44], [-4.92, 2.21, 34.08], [-8.14, 7.15, 33.9], [-5.44, 7.6, 33.29], [-3.8, 0.63, 32.07], [-6.93, 5.71, 31.68], [-7.02, 8.58, 31.27], [-5.4, 1.59, 30.0], [-2.68, 2.02, 29.67], [-5.95, 6.98, 29.28], [-6.4, 3.32, 41.32], [-9.66, 8.19, 40.81], [-9.93, 2.03, 40.53], [-8.3, 3.89, 39.32], [-8.43, 6.76, 38.82], [-8.56, 0.77, 38.45], [-6.93, 2.65, 37.26], [-7.2, 5.32, 36.62], [-10.41, 1.4, 36.44], [-7.89, 4.42, 34.08], [-11.11, 0.51, 33.9], [-8.41, 0.96, 33.3], [-6.79, 2.87, 32.07], [-9.88, 7.91, 31.68], [-10.0, 1.93, 31.25], [-8.41, 3.83, 30.0], [-5.73, 4.27, 29.57], [-8.87, 0.34, 29.31]], "relaxed_positions_A": [[-4.96, 3.97, 6.68], [-6.94, 2.23, 7.04], [-4.96, 4.43, 9.24], [-6.94, 1.74, 9.59], [-4.95, 2.77, 12.29], [-6.93, 0.07, 12.64], [-4.95, 2.28, 14.88], [-6.93, 0.56, 15.23], [-4.95, 3.87, 17.87], [-6.93, 2.14, 18.22], [-4.95, 4.36, 20.46], [-6.93, 1.66, 20.81], [-5.01, 2.76, 23.43], [-6.97, 0.03, 23.82], [-4.93, 2.21, 25.98], [-6.92, 0.48, 26.41], [-4.96, 8.39, 6.68], [-6.94, 6.66, 7.04], [-4.96, 0.01, 9.24], [-6.94, 6.16, 9.59], [-4.95, 7.2, 12.29], [-6.93, 4.5, 12.64], [-4.95, 6.71, 14.88], [-6.93, 4.98, 15.23], [-4.95, 8.3, 17.87], [-6.93, 6.57, 18.22], [-4.95, 8.78, 20.46], [-6.93, 6.08, 20.81], [-4.96, 7.16, 23.43], [-6.96, 4.47, 24.02], [-4.89, 6.71, 25.97], [-6.71, 4.88, 26.64], [-1.0, 3.97, 6.68], [-2.98, 2.23, 7.04], [-1.0, 4.43, 9.24], [-2.98, 1.74, 9.59], [-0.99, 2.77, 12.29], [-2.97, 0.07, 12.64], [-0.99, 2.28, 14.88], [-2.97, 0.56, 15.23], [-0.99, 3.87, 17.87], [-2.97, 2.14, 18.22], [-0.99, 4.36, 20.46], [-2.97, 1.66, 20.81], [-0.94, 2.79, 23.36], [-2.96, 0.01, 23.78], [-1.06, 2.28, 25.91], [-3.0, 0.47, 26.34], [-1.0, 8.39, 6.68], [-2.98, 6.66, 7.04], [-1.0, 0.01, 9.24], [-2.98, 6.16, 9.59], [-0.99, 7.2, 12.29], [-2.97, 4.5, 12.64], [-0.99, 6.71, 14.88], [-2.97, 4.98, 15.23], [-0.99, 8.3, 17.87], [-2.97, 6.57, 18.22], [-0.99, 8.78, 20.46], [-2.97, 6.08, 20.81], [-0.96, 7.13, 23.53], [-2.97, 4.47, 23.53], [-0.98, 6.67, 26.08], [-2.94, 4.88, 26.12], [-8.92, 3.97, 6.68], [-10.9, 2.23, 7.04], [-8.92, 4.43, 9.24], [-10.91, 1.74, 9.59], [-8.91, 2.77, 12.29], [-10.9, 0.07, 12.64], [-8.91, 2.28, 14.88], [-10.9, 0.56, 15.23], [-8.91, 3.87, 17.87], [-10.9, 2.14, 18.22], [-8.91, 4.36, 20.46], [-10.9, 1.66, 20.81], [-8.92, 2.76, 23.58], [-10.86, 0.01, 23.91], [-8.98, 2.23, 26.15], [-11.02, 0.58, 26.48], [-8.92, 8.39, 6.68], [-10.9, 6.66, 7.04], [-8.92, 0.01, 9.24], [-10.91, 6.16, 9.59], [-8.91, 7.2, 12.29], [-10.9, 4.5, 12.64], [-8.91, 6.71, 14.88], [-10.9, 4.98, 15.23], [-8.91, 8.3, 17.87], [-10.9, 6.57, 18.22], [-8.91, 8.78, 20.46], [-10.9, 6.08, 20.81], [-8.91, 7.23, 23.36], [-10.85, 4.52, 23.89], [-8.8, 6.44, 26.78], [-10.92, 4.81, 26.53], [-9.38, 5.58, 41.35], [-0.75, 1.6, 40.83], [-1.02, 4.29, 40.55], [-11.28, 6.15, 39.34], [-11.4, 0.17, 38.84], [-11.53, 3.03, 38.47], [-9.9, 4.91, 37.28], [-10.17, 7.57, 36.64], [-1.5, 3.66, 36.46], [-10.87, 6.68, 34.11], [-2.2, 2.77, 33.93], [-11.39, 3.21, 33.3], [-9.79, 5.09, 32.1], [-0.93, 1.28, 31.73], [-1.06, 4.22, 31.25], [-11.34, 6.07, 30.0], [-8.68, 6.5, 29.4], [-11.88, 2.56, 29.32], [-0.46, 7.79, 41.35], [-3.73, 3.81, 40.83], [-3.99, 6.51, 40.55], [-2.36, 8.36, 39.34], [-2.49, 2.38, 38.84], [-2.62, 5.24, 38.47], [-0.99, 7.12, 37.28], [-1.26, 0.93, 36.64], [-4.47, 5.87, 36.46], [-1.95, 8.9, 34.11], [-5.17, 4.98, 33.93], [-2.48, 5.42, 33.3], [-0.82, 7.26, 32.1], [-3.98, 3.53, 31.74], [-4.06, 6.43, 31.26], [-2.41, 8.24, 30.05], [-11.61, 8.74, 29.64], [-3.03, 4.74, 29.33], [-3.43, 1.15, 41.35], [-6.7, 6.02, 40.83], [-6.96, 8.72, 40.55], [-5.33, 1.72, 39.34], [-5.46, 4.59, 38.84], [-5.59, 7.46, 38.47], [-3.96, 0.48, 37.28], [-4.23, 3.15, 36.64], [-7.44, 8.08, 36.46], [-4.93, 2.26, 34.11], [-8.14, 7.19, 33.93], [-5.45, 7.63, 33.3], [-3.84, 0.65, 32.09], [-6.97, 5.76, 31.69], [-6.99, 8.67, 31.28], [-5.41, 1.66, 30.01], [-2.67, 2.06, 29.78], [-5.95, 7.04, 29.31], [-6.41, 3.36, 41.35], [-9.67, 8.24, 40.83], [-9.93, 2.08, 40.55], [-8.31, 3.94, 39.34], [-8.43, 6.81, 38.84], [-8.56, 0.82, 38.47], [-6.93, 2.69, 37.28], [-7.2, 5.36, 36.64], [-10.42, 1.44, 36.46], [-7.9, 4.47, 34.11], [-11.11, 0.55, 33.93], [-8.42, 1.0, 33.31], [-6.82, 2.89, 32.08], [-9.87, 7.93, 31.69], [-9.97, 2.01, 31.27], [-8.43, 3.87, 30.01], [-5.77, 4.34, 29.66], [-8.89, 0.36, 29.33]], "largest_force_eV_per_A": 0.026}, "notes_on_the_results": {"warnings": ["The comparison with measurements had no search of the whole zone, and took every spin–orbit shift from r²SCAN, so it doesn't test how the edges of SnS are found here."]}, "run_times": ["structure search with the learned potential PET-MAD and D3 (168 atoms): 269 s on 16 vCPUs (AMD EPYC).", "r²SCAN+rVV10 potentials and edges of a bulk crystal in our DFT code (8 atoms): 8 s on 16 vCPUs (Intel Xeon).", "HSE06 band edges of a bulk crystal in our DFT code (8 atoms): 20 s on 16 vCPUs (Intel Xeon).", "r²SCAN+rVV10 relaxation of a slab in our DFT code, 3 runs (72 to 168 atoms): 107 to 410 s each on 16 vCPUs (AMD EPYC, Intel Xeon).", "r²SCAN+rVV10 single point of a slab in our DFT code (168 atoms): 258 s on 60 vCPUs (Intel Xeon).", "r²SCAN+rVV10 single point of a slab in our DFT code, 2 runs (72 to 96 atoms): 142 to 144 s each on 16 vCPUs (AMD EPYC, Intel Xeon).", "HSE06 band edges of SnS, at listed points and over the zone, in our DFT code (8 atoms): 13 s on 16 vCPUs (AMD EPYC)."]}